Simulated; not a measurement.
{"series": "Selective deposition: Hf(NEtMe)₄ [tetrakis(ethylmethylamido)hafnium] on a layer of butanal on each surface", "what_changes": "the surface", "about": "These values are gathered from the members' own records, and the series may have further members that aren't given here. A pair of members is compared in the methods that have both. The methods disagree on it if two put it in opposite orders, each by more than any stated margin, and it's otherwise too close to tell if one is within that margin. Signs are counted likewise. A percentage is null where the mean size is within the margin. Agreement between methods doesn't show that they're right.", "quantities": [{"quantity": "the whole precursor's adsorption energy on the full layer, in eV", "methods_and_checks": ["Plane-wave PAW DFT on slabs in the DFT code. Learned potentials proposed the structures, r²SCAN+rVV10 converged them, and any other method is a single point on those. Energies have no zero-point terms. Each member has the fastest of its searched reactions, by transition-state theory at 250 °C and 10 Pa, so the sort can change along the series. A product can fall back until its by-product leaves, or until a further step uses it up, which is assumed to take a second. An H atom that splits off an arriving molecule on a metal is assumed not to return. The layer is one packing in a small periodic cell, on an ideal slab, and a missing molecule repeats in every cell. A real layer has a range of gaps, and boundaries and dirt, and can spread aside to make room. A co-reactant can also change it, as by hydrolysing a silane's remaining ligands. So these numbers don't say whether a real film grows. No barrier in a layer has been checked against a measurement. Forty cases on layers were searched again, from another seed and with twice the effort. In r²SCAN+rVV10, 76 bound states moved by 0.06 eV on average (5% of the binding), and three were lower by 0.2 to 0.9 eV. 126 reactions' tops moved by 0.15 eV (13% of their mean distance from the gas's level): 12 were lower by 0.2 to 1.3 eV, and 14 higher by 0.2 to 1.0. So the fastest rate at 250 °C moved over a hundredfold on 17 of 75 faces. Both searches share their potentials and their rules for sites, and can miss the same path. These are calculated steps on ideal slabs, and no forecast of whether or where a film grows, even where the methods agree. A rule that we built on such steps called 22 of 50 published cases of selective deposition rightly (44%), where always saying “no selectivity” gets 25."], "members": [{"member": "amorphous Si₃N₄ with 4.3 NH₂ and 4.3 NH per nm²", "r²SCAN+rVV10": -1.3, "rev-vdW-DF2": -1.18, "optB88-vdW": -1.68, "HSE06-D3(BJ)": -1.42}, {"member": "bare Ru(0001)", "r²SCAN+rVV10": -0.84, "optB88-vdW": -1.04}, {"member": "bare W(110)", "r²SCAN+rVV10": -0.75, "rev-vdW-DF2": -0.58, "optB88-vdW": -0.92}]}, {"quantity": "the energy of the fastest reaction's top on the full layer, from the reactants, in eV", "methods_and_checks": ["Plane-wave PAW DFT on slabs in the DFT code. Learned potentials proposed the structures, r²SCAN+rVV10 converged them, and any other method is a single point on those. Energies have no zero-point terms. Each member has the fastest of its searched reactions, by transition-state theory at 250 °C and 10 Pa, so the sort can change along the series. A product can fall back until its by-product leaves, or until a further step uses it up, which is assumed to take a second. An H atom that splits off an arriving molecule on a metal is assumed not to return. The layer is one packing in a small periodic cell, on an ideal slab, and a missing molecule repeats in every cell. A real layer has a range of gaps, and boundaries and dirt, and can spread aside to make room. A co-reactant can also change it, as by hydrolysing a silane's remaining ligands. So these numbers don't say whether a real film grows. No barrier in a layer has been checked against a measurement. Forty cases on layers were searched again, from another seed and with twice the effort. In r²SCAN+rVV10, 76 bound states moved by 0.06 eV on average (5% of the binding), and three were lower by 0.2 to 0.9 eV. 126 reactions' tops moved by 0.15 eV (13% of their mean distance from the gas's level): 12 were lower by 0.2 to 1.3 eV, and 14 higher by 0.2 to 1.0. So the fastest rate at 250 °C moved over a hundredfold on 17 of 75 faces. Both searches share their potentials and their rules for sites, and can miss the same path. These are calculated steps on ideal slabs, and no forecast of whether or where a film grows, even where the methods agree. A rule that we built on such steps called 22 of 50 published cases of selective deposition rightly (44%), where always saying “no selectivity” gets 25."], "members": [{"member": "amorphous Si₃N₄ with 4.3 NH₂ and 4.3 NH per nm²", "note": "N–H* + Hf(NEtMe)₄ → N–Hf(NEtMe)₃* + HNEtMe.", "rev-vdW-DF2": -0.48, "optB88-vdW": -0.98, "HSE06-D3(BJ)": -0.78}, {"member": "bare Ru(0001)", "note": "Hf(NEtMe)₄ → C₁₂H₃₁HfN₄* + H*, by C–H scission. Somewhere on its path inhibitors have moved across the face, with no barrier calculated for that.", "r²SCAN+rVV10": 0.44, "rev-vdW-DF2": 0.69, "optB88-vdW": 0.35}, {"member": "bare W(110)", "note": "Hf(NEtMe)₄ → C₁₂H₃₁HfN₄* + H*, by C–H scission.", "r²SCAN+rVV10": 1.29, "rev-vdW-DF2": 1.53, "optB88-vdW": 1.21}]}, {"quantity": "the whole precursor's adsorption energy on the layer with one molecule missing, in eV", "methods_and_checks": ["Plane-wave PAW DFT on slabs in the DFT code. Learned potentials proposed the structures, r²SCAN+rVV10 converged them, and any other method is a single point on those. Energies have no zero-point terms. Each member has the fastest of its searched reactions, by transition-state theory at 250 °C and 10 Pa, so the sort can change along the series. A product can fall back until its by-product leaves, or until a further step uses it up, which is assumed to take a second. An H atom that splits off an arriving molecule on a metal is assumed not to return. The layer is one packing in a small periodic cell, on an ideal slab, and a missing molecule repeats in every cell. A real layer has a range of gaps, and boundaries and dirt, and can spread aside to make room. A co-reactant can also change it, as by hydrolysing a silane's remaining ligands. So these numbers don't say whether a real film grows. No barrier in a layer has been checked against a measurement. Forty cases on layers were searched again, from another seed and with twice the effort. In r²SCAN+rVV10, 76 bound states moved by 0.06 eV on average (5% of the binding), and three were lower by 0.2 to 0.9 eV. 126 reactions' tops moved by 0.15 eV (13% of their mean distance from the gas's level): 12 were lower by 0.2 to 1.3 eV, and 14 higher by 0.2 to 1.0. So the fastest rate at 250 °C moved over a hundredfold on 17 of 75 faces. Both searches share their potentials and their rules for sites, and can miss the same path. These are calculated steps on ideal slabs, and no forecast of whether or where a film grows, even where the methods agree. A rule that we built on such steps called 22 of 50 published cases of selective deposition rightly (44%), where always saying “no selectivity” gets 25."], "members": [{"member": "bare Ru(0001)", "r²SCAN+rVV10": -1.21, "rev-vdW-DF2": -0.97, "optB88-vdW": -1.36}, {"member": "bare W(110)", "r²SCAN+rVV10": -1.12, "rev-vdW-DF2": -0.92, "optB88-vdW": -1.35}], "agreement": {"margin": 0.1, "all methods": {"on_each_member's_sign": {"agree": 2, "disagree": 0}, "on_each_pair's_order": {"agree": 0, "disagree": 0, "too_close_to_tell": 1}}, "rev-vdW-DF2 against r²SCAN+rVV10": {"on_each_member's_sign": {"agree": 2, "disagree": 0}, "on_each_pair's_order": {"agree": 0, "disagree": 0, "too_close_to_tell": 1}, "mean_difference": 0.22, "mean_absolute_difference_as_percent_of_the_mean_size": 18.9, "mean_absolute_difference_in_changes_between_members_as_percent_of_their_mean_size": null}, "optB88-vdW against r²SCAN+rVV10": {"on_each_member's_sign": {"agree": 2, "disagree": 0}, "on_each_pair's_order": {"agree": 0, "disagree": 0, "too_close_to_tell": 1}, "mean_difference": -0.19, "mean_absolute_difference_as_percent_of_the_mean_size": 16.3, "mean_absolute_difference_in_changes_between_members_as_percent_of_their_mean_size": null}}}, {"quantity": "the energy of the fastest reaction's top on the layer with one molecule missing, from the reactants, in eV", "methods_and_checks": ["Plane-wave PAW DFT on slabs in the DFT code. Learned potentials proposed the structures, r²SCAN+rVV10 converged them, and any other method is a single point on those. Energies have no zero-point terms. Each member has the fastest of its searched reactions, by transition-state theory at 250 °C and 10 Pa, so the sort can change along the series. A product can fall back until its by-product leaves, or until a further step uses it up, which is assumed to take a second. An H atom that splits off an arriving molecule on a metal is assumed not to return. The layer is one packing in a small periodic cell, on an ideal slab, and a missing molecule repeats in every cell. A real layer has a range of gaps, and boundaries and dirt, and can spread aside to make room. A co-reactant can also change it, as by hydrolysing a silane's remaining ligands. So these numbers don't say whether a real film grows. No barrier in a layer has been checked against a measurement. Forty cases on layers were searched again, from another seed and with twice the effort. In r²SCAN+rVV10, 76 bound states moved by 0.06 eV on average (5% of the binding), and three were lower by 0.2 to 0.9 eV. 126 reactions' tops moved by 0.15 eV (13% of their mean distance from the gas's level): 12 were lower by 0.2 to 1.3 eV, and 14 higher by 0.2 to 1.0. So the fastest rate at 250 °C moved over a hundredfold on 17 of 75 faces. Both searches share their potentials and their rules for sites, and can miss the same path. These are calculated steps on ideal slabs, and no forecast of whether or where a film grows, even where the methods agree. A rule that we built on such steps called 22 of 50 published cases of selective deposition rightly (44%), where always saying “no selectivity” gets 25."], "members": [{"member": "bare Ru(0001)", "note": "Hf(NEtMe)₄ → C₁₂H₃₁HfN₄* + H*, by C–H scission. Somewhere on its path inhibitors have moved across the face, with no barrier calculated for that.", "r²SCAN+rVV10": -0.27, "rev-vdW-DF2": -0.01, "optB88-vdW": -0.54}, {"member": "bare W(110)", "note": "Hf(NEtMe)₄ → C₁₂H₃₁HfN₄* + H*, by C–H scission. Its product has a HfC₁₂H₃₁N₄ with no bond to the face or the layer. Whether that would stay wasn't calculated.", "r²SCAN+rVV10": -0.26, "rev-vdW-DF2": -0.08, "optB88-vdW": -0.45}], "agreement": {"margin": 0.1, "all methods": {"on_each_member's_sign": {"agree": 0, "disagree": 0, "too_close_to_tell": 2}, "on_each_pair's_order": {"agree": 0, "disagree": 0, "too_close_to_tell": 1}}, "rev-vdW-DF2 against r²SCAN+rVV10": {"on_each_member's_sign": {"agree": 0, "disagree": 0, "too_close_to_tell": 2}, "on_each_pair's_order": {"agree": 0, "disagree": 0, "too_close_to_tell": 1}, "mean_difference": 0.22, "mean_absolute_difference_as_percent_of_the_mean_size": 83.0, "mean_absolute_difference_in_changes_between_members_as_percent_of_their_mean_size": null}, "optB88-vdW against r²SCAN+rVV10": {"on_each_member's_sign": {"agree": 2, "disagree": 0}, "on_each_pair's_order": {"agree": 0, "disagree": 0, "too_close_to_tell": 1}, "mean_difference": -0.23, "mean_absolute_difference_as_percent_of_the_mean_size": 86.8, "mean_absolute_difference_in_changes_between_members_as_percent_of_their_mean_size": null}}}]}